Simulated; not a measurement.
{"formula": "CrTa4S8", "space_group": "P6_3/mmc", "property": "Bader charges", "method": {"name": "r²SCAN, with Bader's analysis of the density", "program": "our DFT code", "known_error": "In our tests on over 100 crystals, our DFT code's and VASP's mean charges of an element differed by 0.01 e in the median, and by about 0.3 e at most, in perchlorates, where our DFT code's match a calculation with all the electrons."}, "notes": ["Sites are numbered by element in the order of the structure's list, and are given only where an element's atoms differ by 0.05 e or more.", "A Bader charge is not an oxidation state: in a salt it's usually smaller, and in an alloy it also counts how the atoms share the space.", "Our own script averages the atoms' charges, and gives any maximum of the density on a bond between two like atoms of a non-metal or metalloid to those atoms.", "Electrons between the atoms, as in an electride, count as an atom's unless the density has a maximum there.", "The values leave out spin–orbit coupling.", "The remaining notes are on the crystal's structure and ground state.", "Without a U, r²SCAN can turn an insulating sulfide or selenide with moments into a metal, as r²SCAN did GaV₄S₈ in our tests, though most such metals had no gap in HSE06 either.", "r²SCAN can give a metal moments that are too large, or that the real one lacks, and can choose the wrong order."], "values": {"mean_charges_e": {"Cr": 1.34, "Ta": 1.68, "S": -1.01}, "charges_of_unlike_sites_e": {"S1": -0.93, "S2": -1.03}, "mean_basin_volumes_Å3": {"Cr": 9.9, "Ta": 13.1, "S": 21.3}}, "structure": {"cell": {"a": 6.644, "c": 12.163}, "sites": [["Cr", "2a", 0, 0, 0], ["Ta", "2b", 0, 0, 0.25], ["Ta", "6h", 0.4936, 0.9872, 0.25], ["S", "4f", "1/3", "2/3", 0.1186], ["S", "12k", 0.1668, 0.3336, 0.6221]], "relaxed_in": "r²SCAN", "starting_structure": "a guess, made by putting other elements into another crystal's structure, and relaxing or resizing it with learned potentials"}, "ground_state": {"method": "r²SCAN", "program": "our DFT code", "energy_above_hull_meV_per_atom": 0, "magnetic_order": "antiferromagnetic"}, "run_times": {"this_property": ["Our DFT code, r²SCAN single point with Bader charges (52 atoms, 128 k-points, spin-polarised): 2.7 min on 16 vCPUs (AMD EPYC)."]}}